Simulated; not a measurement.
{"series": "Diffusion of S in place of Ni, with one Ni vacancy, along grain boundaries of NiSi (MnP type)", "what_changes": "the boundary", "about": "These values are gathered from the members' own records, and the series may have further members that aren't given here. A pair of members is compared in the methods that have both. The methods disagree on it if two put it in opposite orders, each by more than any stated margin, and it's otherwise too close to tell if one is within that margin. Signs are counted likewise. A percentage is null where the mean size is within the margin. Agreement between methods doesn't show that they're right.", "quantities": [{"quantity": "migration barrier in the easiest direction, in eV", "methods_and_checks": ["r²SCAN forms and saddles in the DFT code, from a learned potential's search, with the other methods as single points on those structures, scaled to their own lattices. They're at 0 K, with one defect in a small periodic cell. Each migration barrier counts from the lowest state in its own cell, so a boundary that binds the mover can have a higher one than the crystal and still carry more. A migration barrier leaves out the cost of forming the defect. Antisites weren't sought beside a guest, while one of the host's own defects stands for any small group that was found with that atom less or more. Too few measurements could be compared to pass or fail our migration barriers in conducting compounds. The mean error of r²SCAN was 1.56 eV for 3 loosely measured activation energies of guests in films of TiN (205% of their size, with all of ours too high). Such measurements disagree widely, and a film may have open gaps between its grains."], "members": [{"member": "(011) twin boundary", "r²SCAN": 2.42, "PBEsol": 2.29, "RPBE": 2.18}, {"member": "(101) twin boundary", "note": "For S in place of Ni, with one Ni vacancy, at the boundary: its route along [-101] passes a form with an atom on another element's site, and such routes weren't sought systematically. At the boundary a lone Ni vacancy's lowest route passes through antisites in r²SCAN. Those weren't sought systematically beside the guest, so the guest's barrier may be too high, and its values don't compare with that vacancy's.", "r²SCAN": 1.78, "PBEsol": 1.72, "RPBE": 1.59}, {"member": "(110) twin boundary", "note": "For S in place of Ni, with one Ni vacancy, at the boundary: at its highest point in either direction the two sides have sheared by 0.4 Å, which one defect couldn't do to a wide boundary, so that barrier may depend on the cell's width.", "r²SCAN": 2.36, "PBEsol": 2.15, "RPBE": 2.08}, {"member": "(111) twin boundary", "note": "At the boundary a lone Ni vacancy's lowest route passes through antisites in r²SCAN. Those weren't sought systematically beside the guest, so the guest's barrier may be too high, and its values don't compare with that vacancy's.", "r²SCAN": 2.45, "PBEsol": 2.59, "RPBE": 2.24}], "agreement": {"margin": 0.05, "all methods": {"on_each_member's_sign": {"agree": 4, "disagree": 0}, "on_each_pair's_order": {"agree": 5, "disagree": 0, "too_close_to_tell": 1}}, "PBEsol against r²SCAN": {"on_each_member's_sign": {"agree": 4, "disagree": 0}, "on_each_pair's_order": {"agree": 5, "disagree": 0, "too_close_to_tell": 1}, "mean_difference": -0.065, "mean_absolute_difference_as_percent_of_the_mean_size": 6.0, "mean_absolute_difference_in_changes_between_members_as_percent_of_their_mean_size": 54.1}, "RPBE against r²SCAN": {"on_each_member's_sign": {"agree": 4, "disagree": 0}, "on_each_pair's_order": {"agree": 5, "disagree": 0, "too_close_to_tell": 1}, "mean_difference": -0.23, "mean_absolute_difference_as_percent_of_the_mean_size": 10.2, "mean_absolute_difference_in_changes_between_members_as_percent_of_their_mean_size": 14.5}}}, {"quantity": "segregation energy of the lowest state, in eV (negative where it's bound)", "methods_and_checks": ["r²SCAN forms and saddles in the DFT code, from a learned potential's search, with the other methods as single points on those structures, scaled to their own lattices. They're at 0 K, with one defect in a small periodic cell. Each migration barrier counts from the lowest state in its own cell, so a boundary that binds the mover can have a higher one than the crystal and still carry more. A migration barrier leaves out the cost of forming the defect. Antisites weren't sought beside a guest, while one of the host's own defects stands for any small group that was found with that atom less or more. Too few measurements could be compared to pass or fail our migration barriers in conducting compounds. The mean error of r²SCAN was 1.56 eV for 3 loosely measured activation energies of guests in films of TiN (205% of their size, with all of ours too high). Such measurements disagree widely, and a film may have open gaps between its grains. "], "members": [{"member": "(011) twin boundary", "r²SCAN": -0.75, "PBEsol": -0.7, "RPBE": -0.66}, {"member": "(101) twin boundary", "note": "For S in place of Ni, with one Ni vacancy, at the boundary: its route along [-101] passes a form with an atom on another element's site, and such routes weren't sought systematically. At the boundary a lone Ni vacancy's lowest route passes through antisites in r²SCAN. Those weren't sought systematically beside the guest, so the guest's barrier may be too high, and its values don't compare with that vacancy's.", "r²SCAN": -1.82, "PBEsol": -1.66, "RPBE": -1.48}, {"member": "(110) twin boundary", "note": "For S in place of Ni, with one Ni vacancy, at the boundary: at its highest point in either direction the two sides have sheared by 0.4 Å, which one defect couldn't do to a wide boundary, so that barrier may depend on the cell's width.", "r²SCAN": -0.86, "PBEsol": -0.85, "RPBE": -0.82}, {"member": "(111) twin boundary", "note": "At the boundary a lone Ni vacancy's lowest route passes through antisites in r²SCAN. Those weren't sought systematically beside the guest, so the guest's barrier may be too high, and its values don't compare with that vacancy's.", "r²SCAN": -1.22, "PBEsol": -1.37, "RPBE": -1.09}], "agreement": {"margin": 0.05, "all methods": {"on_each_member's_sign": {"agree": 4, "disagree": 0}, "on_each_pair's_order": {"agree": 6, "disagree": 0}}, "PBEsol against r²SCAN": {"on_each_member's_sign": {"agree": 4, "disagree": 0}, "on_each_pair's_order": {"agree": 6, "disagree": 0}, "mean_difference": 0.0175, "mean_absolute_difference_as_percent_of_the_mean_size": 8.0, "mean_absolute_difference_in_changes_between_members_as_percent_of_their_mean_size": 27.2}, "RPBE against r²SCAN": {"on_each_member's_sign": {"agree": 4, "disagree": 0}, "on_each_pair's_order": {"agree": 6, "disagree": 0}, "mean_difference": 0.15, "mean_absolute_difference_as_percent_of_the_mean_size": 12.9, "mean_absolute_difference_in_changes_between_members_as_percent_of_their_mean_size": 26.3}}}, {"quantity": "migration barrier in the easiest direction less the perfect crystal's, in eV", "methods_and_checks": ["r²SCAN forms and saddles in the DFT code, from a learned potential's search, with the other methods as single points on those structures, scaled to their own lattices. They're at 0 K, with one defect in a small periodic cell. Each migration barrier counts from the lowest state in its own cell, so a boundary that binds the mover can have a higher one than the crystal and still carry more. A migration barrier leaves out the cost of forming the defect. Antisites weren't sought beside a guest, while one of the host's own defects stands for any small group that was found with that atom less or more. Too few measurements could be compared to pass or fail our migration barriers in conducting compounds. The mean error of r²SCAN was 1.56 eV for 3 loosely measured activation energies of guests in films of TiN (205% of their size, with all of ours too high). Such measurements disagree widely, and a film may have open gaps between its grains."], "members": [{"member": "(011) twin boundary", "r²SCAN": 0.28, "PBEsol": 0.32, "RPBE": 0.34}, {"member": "(101) twin boundary", "note": "For S in place of Ni, with one Ni vacancy, at the boundary: its route along [-101] passes a form with an atom on another element's site, and such routes weren't sought systematically. At the boundary a lone Ni vacancy's lowest route passes through antisites in r²SCAN. Those weren't sought systematically beside the guest, so the guest's barrier may be too high, and its values don't compare with that vacancy's.", "r²SCAN": -0.36, "PBEsol": -0.25, "RPBE": -0.24}, {"member": "(110) twin boundary", "note": "For S in place of Ni, with one Ni vacancy, at the boundary: at its highest point in either direction the two sides have sheared by 0.4 Å, which one defect couldn't do to a wide boundary, so that barrier may depend on the cell's width.", "r²SCAN": 0.21, "PBEsol": 0.17, "RPBE": 0.24}, {"member": "(111) twin boundary", "note": "At the boundary a lone Ni vacancy's lowest route passes through antisites in r²SCAN. Those weren't sought systematically beside the guest, so the guest's barrier may be too high, and its values don't compare with that vacancy's.", "r²SCAN": 0.3, "PBEsol": 0.61, "RPBE": 0.4}], "agreement": {"margin": 0.05, "all methods": {"on_each_member's_sign": {"agree": 4, "disagree": 0}, "on_each_pair's_order": {"agree": 5, "disagree": 0, "too_close_to_tell": 1}}, "PBEsol against r²SCAN": {"on_each_member's_sign": {"agree": 4, "disagree": 0}, "on_each_pair's_order": {"agree": 5, "disagree": 0, "too_close_to_tell": 1}, "mean_difference": 0.105, "mean_absolute_difference_as_percent_of_the_mean_size": 43.5, "mean_absolute_difference_in_changes_between_members_as_percent_of_their_mean_size": 54.6}, "RPBE against r²SCAN": {"on_each_member's_sign": {"agree": 4, "disagree": 0}, "on_each_pair's_order": {"agree": 5, "disagree": 0, "too_close_to_tell": 1}, "mean_difference": 0.0775, "mean_absolute_difference_as_percent_of_the_mean_size": 27.0, "mean_absolute_difference_in_changes_between_members_as_percent_of_their_mean_size": 15.1}}}, {"quantity": "activation energy of that mover's dilute flux in the easiest direction less the perfect crystal's, in eV (with the segregation energy counted)", "methods_and_checks": ["r²SCAN forms and saddles in the DFT code, from a learned potential's search, with the other methods as single points on those structures, scaled to their own lattices. They're at 0 K, with one defect in a small periodic cell. Each migration barrier counts from the lowest state in its own cell, so a boundary that binds the mover can have a higher one than the crystal and still carry more. A migration barrier leaves out the cost of forming the defect. Antisites weren't sought beside a guest, while one of the host's own defects stands for any small group that was found with that atom less or more. Too few measurements could be compared to pass or fail our migration barriers in conducting compounds. The mean error of r²SCAN was 1.56 eV for 3 loosely measured activation energies of guests in films of TiN (205% of their size, with all of ours too high). Such measurements disagree widely, and a film may have open gaps between its grains. "], "members": [{"member": "(011) twin boundary", "r²SCAN": -0.47, "PBEsol": -0.38, "RPBE": -0.32}, {"member": "(101) twin boundary", "note": "For S in place of Ni, with one Ni vacancy, at the boundary: its route along [-101] passes a form with an atom on another element's site, and such routes weren't sought systematically. At the boundary a lone Ni vacancy's lowest route passes through antisites in r²SCAN. Those weren't sought systematically beside the guest, so the guest's barrier may be too high, and its values don't compare with that vacancy's.", "r²SCAN": -2.18, "PBEsol": -1.91, "RPBE": -1.72}, {"member": "(110) twin boundary", "note": "For S in place of Ni, with one Ni vacancy, at the boundary: at its highest point in either direction the two sides have sheared by 0.4 Å, which one defect couldn't do to a wide boundary, so that barrier may depend on the cell's width.", "r²SCAN": -0.65, "PBEsol": -0.67, "RPBE": -0.58}, {"member": "(111) twin boundary", "note": "At the boundary a lone Ni vacancy's lowest route passes through antisites in r²SCAN. Those weren't sought systematically beside the guest, so the guest's barrier may be too high, and its values don't compare with that vacancy's.", "r²SCAN": -0.92, "PBEsol": -0.76, "RPBE": -0.69}], "agreement": {"margin": 0.05, "all methods": {"on_each_member's_sign": {"agree": 4, "disagree": 0}, "on_each_pair's_order": {"agree": 6, "disagree": 0}}, "PBEsol against r²SCAN": {"on_each_member's_sign": {"agree": 4, "disagree": 0}, "on_each_pair's_order": {"agree": 6, "disagree": 0}, "mean_difference": 0.125, "mean_absolute_difference_as_percent_of_the_mean_size": 12.8, "mean_absolute_difference_in_changes_between_members_as_percent_of_their_mean_size": 17.4}, "RPBE against r²SCAN": {"on_each_member's_sign": {"agree": 4, "disagree": 0}, "on_each_pair's_order": {"agree": 6, "disagree": 0}, "mean_difference": 0.228, "mean_absolute_difference_as_percent_of_the_mean_size": 21.6, "mean_absolute_difference_in_changes_between_members_as_percent_of_their_mean_size": 23.1}}}]}